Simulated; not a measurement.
{"formula": "Fr2AgBi", "space_group": "Cmcm", "property": "orbital make-up of the electronic states", "method": {"name": "r²SCAN+rVV10, with Löwdin's projections of the states", "program": "our DFT code", "known_error": "In our tests on 61 crystals, our DFT code and VASP agreed within 0.05 eV on a centre and 1 point on a share nine times in ten, but another choice of orbitals often changes a share by 10 to 60% of itself, and typically moves a centre by 0.1 eV, or by 0.3 for an early metal's d and 0.7 for a metal's p."}, "notes": ["Our DFT code projects the states on free atoms' orbitals, made orthogonal by Löwdin's method, and our own script averages over energy, so counts and shares are approximate.", "A shell's centre is the mean energy of the middle 80% of its filled states, over all its element's atoms, and its marks are the means around their 10% and 90% points. Its count includes its share of the bonds, so a formally empty shell has one too.", "Energies are from the valence-band top, and states are counted down to −12 eV, or −17 for Bi 6s and Bi 6p. A shell may have gaps between its marks, so its centre is a mean and needn't be a level. Weight in a distant band can pull a mark far out, and the centre too.", "The shares of the highest filled and the lowest empty state are means over any states that are degenerate with them. Those within 0.3 eV can differ, since a flatter band nearby can outweigh that state.", "These states are calculated without spin–orbit coupling, which would split Bi 6p.", "The remaining notes are on the crystal's structure and ground state.", "Nearly all the compounds of Fr from which the hull is built are copies of like elements' compounds, so a missing competing phase is likelier than usual.", "With spin–orbit coupling a gap in r²SCAN+rVV10 is usually too narrow, so it needn't be nearer the real one than the gap without."], "caution": "Some of these results are doubtful; see the notes after them.", "structure": {"cell": {"a": 11.961, "b": 8.454, "c": 7.02}, "sites": [["Fr", "8g", 0.1691, 0.3356, 0.25], ["Ag", "4a", 0, 0, 0], ["Bi", "4c", 0, 0.7474, 0.25]], "relaxed_in": "r²SCAN+rVV10", "starting_structure": "a guess, made by putting other elements into another crystal's structure, with its cell estimated from like compounds, by learned potentials and a fit to DFT's volumes"}, "values": {"filled_shells": {"Ag 4d": {"electrons_per_atom": 9.9, "centre_eV": -3.92, "lower_mark_eV": -4.2, "upper_mark_eV": -3.6}, "Bi 6s": {"electrons_per_atom": 1.8, "centre_eV": -9.81, "lower_mark_eV": -10.2, "upper_mark_eV": -7.4}, "Bi 6p": {"electrons_per_atom": 4.4, "centre_eV": -0.84, "lower_mark_eV": -3.1, "upper_mark_eV": -0.2}}, "shares_within_0.3_eV_of_the_valence_band_top_percent": {"Bi 6p": 80, "Ag 4d": 5, "the rest": 15}, "shares_within_0.3_eV_of_the_conduction_band_bottom_percent": {"Bi 6s": 16, "Bi 6p": 16, "Ag 4d": 5, "the rest": 64}, "shares_of_the_highest_filled_state_percent": {"Bi 6p": 78, "Ag 4d": 6, "the rest": 17}, "shares_of_the_lowest_empty_state_percent": {"Bi 6s": 18, "Bi 6p": 9, "Ag 4d": 6, "the rest": 68}}, "ground_state": {"method": "r²SCAN+rVV10", "program": "our DFT code", "energy_above_hull_meV_per_atom": 0, "magnetic_order": "none"}, "notes_on_the_results": {"notes": ["At the conduction-band bottom the band is so light that few k-points lie near it, so the shares within 0.3 eV of it may be off by 10 points.", "The rest of the states lies in shells that aren't named, such as most elements' outer s, or in no orbital, as between the atoms. At the conduction-band bottom it is so large that the named shells are a poor description. Most metals' empty p shells aren't projected on, so their neighbours' counts and shares take in part of that weight.", "The remaining notes are on the crystal's structure and ground state.", "At its size, the gap in r²SCAN+rVV10 is typically 20 to 40% too narrow, by our tests, and can be under half the real one."]}, "run_times": {"this_property": ["Our DFT code, r²SCAN+rVV10 single point with density of states (8 atoms, 100 k-points, 8×8×8 k-mesh for the density of states): 17 s on 16 vCPUs (AMD EPYC)."]}}